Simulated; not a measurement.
{"series": "Adsorption of HCl on hydroxylated Al₂O₃, beyond DFT", "what_changes": "its form and face", "about": "These values are gathered from the members' own records, and the series may have further members that aren't given here. A pair of members is compared in the methods that have both. The methods disagree on it if two put it in opposite orders, each by more than any stated margin, and it's otherwise too close to tell if one is within that margin. Signs are counted likewise. A percentage is null where the mean size is within the margin. Agreement between methods doesn't show that they're right.", "quantities": [{"quantity": "adsorption energy, in eV", "methods_and_checks": ["Plane-wave PAW DFT, with one adsorbate in a periodic slab's cell. A learned potential proposed the poses, r²SCAN+rVV10 relaxed the best, and the other functionals took its lowest structure, which they relaxed again on metals and left as it was elsewhere, so another form may be lower in them. Each value is for the lowest structure found in which the adsorbate stays whole, counted from the clean slab and the free adsorbate, and is negative for binding. A member that reacted in every start, or in effect in its lowest structure, is missing. Reactions weren't searched for and no barrier was calculated, so a member with no remark on a lower product may be only metastable too. Members can also differ in their cell, as each one's coverage shows, and unlike surfaces in their slab's thickness and in how fully they're ended. The methods beyond DFT are single points on r²SCAN+rVV10's structures. The RPA takes the whole slab and PBEsol's orbitals, and rSE adds renormalised single excitations. A CCSD(T)-corrected value is RPA+rSE's on the slab, or failing that r²SCAN+rVV10's, plus CCSD(T)'s difference from it on a capped cluster."], "members": [{"member": "hydroxylated α-Al₂O₃(0001), with 15.3 bridging OH per nm²", "note": "0.7 per nm²; hydrogen-bonded; the search also met a lower product of a reaction, at -1.04 eV in r²SCAN+rVV10; in r²SCAN+rVV10 its class is unchecked against measurements; in RPA+rSE its class is unchecked against measurements", "RPA+rSE": -0.36, "RPA": -0.25, "r²SCAN+rVV10": -0.5, "rev-vdW-DF2": -0.45, "RPBE-D3": -0.46, "HSE06-D3": -0.51, "ωB97M-V": -0.38}, {"member": "amorphous Al₂O₃ with 7.2 OH per nm²", "note": "0.9 per nm²; hydrogen-bonded; counted from a metastable form of the clean slab; the search also met a lower product of a reaction, at -1.43 eV in r²SCAN+rVV10; in r²SCAN+rVV10 its class is unchecked against measurements; in RPA+rSE its class is unchecked against measurements", "RPA+rSE": -0.45, "RPA": -0.33, "r²SCAN+rVV10": -0.53, "rev-vdW-DF2": -0.48, "RPBE-D3": -0.5, "HSE06-D3": -0.53, "ωB97M-V": -0.47}], "agreement": {"margin": 0.05, "all methods": {"on_each_member's_sign": {"agree": 2, "disagree": 0}, "on_each_pair's_order": {"agree": 0, "disagree": 0, "too_close_to_tell": 1}}, "RPA against RPA+rSE": {"on_each_member's_sign": {"agree": 2, "disagree": 0}, "on_each_pair's_order": {"agree": 1, "disagree": 0}, "mean_difference": 0.115, "mean_absolute_difference_as_percent_of_the_mean_size": 28.4, "mean_absolute_difference_in_changes_between_members_as_percent_of_their_mean_size": 11.1}, "r²SCAN+rVV10 against RPA+rSE": {"on_each_member's_sign": {"agree": 2, "disagree": 0}, "on_each_pair's_order": {"agree": 0, "disagree": 0, "too_close_to_tell": 1}, "mean_difference": -0.11, "mean_absolute_difference_as_percent_of_the_mean_size": 27.2, "mean_absolute_difference_in_changes_between_members_as_percent_of_their_mean_size": 66.7}, "rev-vdW-DF2 against RPA+rSE": {"on_each_member's_sign": {"agree": 2, "disagree": 0}, "on_each_pair's_order": {"agree": 0, "disagree": 0, "too_close_to_tell": 1}, "mean_difference": -0.06, "mean_absolute_difference_as_percent_of_the_mean_size": 14.8, "mean_absolute_difference_in_changes_between_members_as_percent_of_their_mean_size": 66.7}, "RPBE-D3 against RPA+rSE": {"on_each_member's_sign": {"agree": 2, "disagree": 0}, "on_each_pair's_order": {"agree": 0, "disagree": 0, "too_close_to_tell": 1}, "mean_difference": -0.075, "mean_absolute_difference_as_percent_of_the_mean_size": 18.5, "mean_absolute_difference_in_changes_between_members_as_percent_of_their_mean_size": 55.6}, "HSE06-D3 against RPA+rSE": {"on_each_member's_sign": {"agree": 2, "disagree": 0}, "on_each_pair's_order": {"agree": 0, "disagree": 0, "too_close_to_tell": 1}, "mean_difference": -0.115, "mean_absolute_difference_as_percent_of_the_mean_size": 28.4, "mean_absolute_difference_in_changes_between_members_as_percent_of_their_mean_size": 77.8}, "ωB97M-V against RPA+rSE": {"on_each_member's_sign": {"agree": 2, "disagree": 0}, "on_each_pair's_order": {"agree": 1, "disagree": 0}, "mean_difference": -0.02, "mean_absolute_difference_as_percent_of_the_mean_size": 4.9, "mean_absolute_difference_in_changes_between_members_as_percent_of_their_mean_size": 0.0}}}]}